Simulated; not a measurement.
{"property": "energy of slip along a plane", "host": "MoSi2", "host_structure": "C11b", "slip": "slip by 1/2[1 -1 1] on (1 1 0)", "condition": "+3% of normal strain", "series": ["The slip by 1/2[1 -1 1] on (1 1 0) in C11b MoSi2, by normal strain"], "definition": "It's the generalised stacking-fault energy: the excess over the perfect crystal, for each unit of area, as the crystal above a plane slips on that below. Its highest value is the unstable fault energy, and isn't a dislocation's Peierls barrier. On the straight path the atoms and the cell relax only along the normal. Its second half mirrors its first. On the free path they also relax sideways, at right angles to the vector. No atom relaxes along the vector, and the plane keeps its smallest cell, so a lower route may exist. Where the plane has unlike gaps between its layers of atoms, the curve is for one of them, which the structure shows. The strain lies along the normal, with the plane's lattice held. Every functional's energy is at r²SCAN's constant normal stress, and counts the work done against that, which is most of the strain's effect, so their agreement on it says little.", "method": "r²SCAN, with plane waves and PAW, in a leaning periodic cell of 27 atoms with no vacuum, and one slip plane in its 21 Å. The learned potential PET-MAD mapped 187 shifts, up to 1.6 Å to either side of the straight path, in the unstrained neutral crystal. Its lowest route gave the free path's starts. The plane waves faded out smoothly about a cutoff of 450 eV, with Gaussian smearing of 0.2 eV, and energies are taken to zero width. It was relaxed on 7×7×2 k-points, and its energy is on 13×13×2. The DFT code's search for lower electronic states ran on each final structure, and included magnetic ones. PBEsol, RPBE and LDA repeated the highest points as single points on r²SCAN's structures, at 300, 300 and 300 eV. The structures were scaled by 0.998 for PBEsol, 1.010 for RPBE and 0.993 for LDA, which brings the pure host to that functional's own volume. There is no spin–orbit coupling, and no vibration or temperature. Neighbours are listed out to 3.14 Å, or to 1.22 times the nearest one's distance if that is more.", "known_errors": "The energy of slip hasn't been checked against measurements. Cells half as long again moved six curves' tops by 0.3% on average. A search on a wider grid, with about four times the points, found no lower unbroken path for any of 20 curves drawn at random. The effect of strain or of carriers hasn't been checked against measurements.", "geometry_r2SCAN": {"vector_in_the_printed_cells_ang": [-2.248, -3.918, 0.0], "its_length_ang": 4.518, "gap_between_the_atomic_planes_ang": 2.332}, "straight_path": {"highest_energy_mJ_per_m2": {"r2SCAN": 2151, "PBEsol": 2086, "RPBE": 1842, "LDA": 2111}, "agreement": "The methods agree on the sign. They span 309, or 15% of their mean size.", "its_share_of_the_vector": 0.27, "steepest_slope_r2SCAN_GPa": 26.99, "curve_r2SCAN": {"share_of_the_vector": [0.062, 0.125, 0.188, 0.25, 0.27, 0.312, 0.375, 0.438, 0.5], "energy_mJ_per_m2": [266, 922, 1656, 2123, 2151, 1994, 1386, 707, 429], "restoring_stress_GPa": [17.9, 26.5, 23.09, 5.78, -0.82, -13.3, -26.0, -18.69, 0.0], "expansion_along_the_normal_ang": [0.03, 0.11, 0.26, 0.48, 0.51, 0.46, 0.13, 0.0, -0.05], "shortest_distance_across_the_plane_ang": ["Mo–Si 2.59", "Mo–Si 2.59", "Si–Mo 2.65", "Si–Mo 2.77", "Si–Mo 2.77", "Mo–Si 2.67", "Si–Mo 2.58", "Si–Mo 2.57", "Si–Si 2.63"]}, "at_the_highest_point_r2SCAN": {"on_the_coarser_mesh_mJ_per_m2": 2153, "nearest_inequivalent_atoms": [{"element": "Si", "height_ang": -1.69, "neighbours_ang": "1 Mo at 2.554, 1 Si at 2.562, 1 Si at 2.593, 2 Mo at 2.606, 1 Mo at 2.626, 2 Si at 2.652, 2 Si at 3.119", "bader_charge_e": -0.05}, {"element": "Mo", "height_ang": -1.58, "neighbours_ang": "1 Si at 2.593, 2 Si at 2.606, 2 Si at 2.614, 2 Si at 2.627, 1 Si at 2.635, 1 Si at 2.770", "bader_charge_e": 0.2}, {"element": "Si", "height_ang": -1.35, "neighbours_ang": "1 Si at 2.593, 2 Mo at 2.614, 1 Mo at 2.635, 2 Si at 2.652, 1 Mo at 2.770, 1 Si at 2.825, 1 Mo at 2.856", "bader_charge_e": -0.14}, {"element": "Si", "height_ang": 1.11, "neighbours_ang": "1 Si at 2.593, 2 Mo at 2.614, 1 Mo at 2.635, 2 Si at 2.652, 1 Mo at 2.770, 1 Si at 2.825, 1 Mo at 2.856", "bader_charge_e": -0.14}, {"element": "Mo", "height_ang": 1.35, "neighbours_ang": "1 Si at 2.593, 2 Si at 2.606, 2 Si at 2.614, 2 Si at 2.627, 1 Si at 2.635, 1 Si at 2.770", "bader_charge_e": 0.2}, {"element": "Si", "height_ang": 1.45, "neighbours_ang": "1 Mo at 2.554, 1 Si at 2.562, 1 Si at 2.593, 2 Mo at 2.606, 1 Mo at 2.626, 2 Si at 2.652, 2 Si at 3.119", "bader_charge_e": -0.05}], "cell_ang": [[4.517, 0.0, 0.0], [2.248, 3.918, 0.0], [-1.742, 0.901, 21.497]], "atoms_ang": ["Mo 3.383 1.959 0.886", "Si 1.112 0.644 0.891", "Si 5.653 3.274 0.897", "Mo 2.248 3.918 3.213", "Si 4.495 2.603 3.243", "Si 2.271 1.315 3.207", "Mo 3.383 1.959 5.530", "Si 1.112 0.644 5.593", "Si 5.653 3.274 5.554", "Mo 2.248 3.918 7.845", "Si 4.495 2.603 7.738", "Si 2.271 1.315 8.081", "Mo 2.776 0.901 10.773", "Si 2.753 3.504 10.537", "Si 0.529 2.216 10.880", "Mo 1.641 2.860 13.087", "Si 3.888 1.545 13.064", "Si 3.912 4.175 13.025", "Mo 2.776 0.901 15.404", "Si 2.753 3.504 15.411", "Si 0.529 2.216 15.375", "Mo 1.641 2.860 17.731", "Si -0.629 1.545 17.720", "Si 3.912 4.175 17.727", "Mo 2.776 0.901 20.057", "Si 2.753 3.504 20.052", "Si 0.529 2.216 20.062"]}}, "free_path": {"highest_energy_mJ_per_m2": {"r2SCAN": 1996, "PBEsol": 1865, "RPBE": 1680, "LDA": 1897}, "agreement": "The methods agree on the sign. They span 316, or 17% of their mean size.", "its_share_of_the_vector": 0.27, "curve_r2SCAN": {"share_of_the_vector": [0.062, 0.125, 0.188, 0.25, 0.27, 0.312, 0.375, 0.438, 0.5, 0.562, 0.625, 0.688, 0.75, 0.812, 0.875, 0.938], "energy_mJ_per_m2": [263, 912, 1615, 1962, 1996, 1910, 1369, 693, 420, 693, 1369, 1910, 1962, 1615, 912, 263], "restoring_stress_GPa": [17.7, 26.12, 20.22, 4.82, 1.16, -8.88, -25.55, -18.5, 0.0, 18.5, 25.57, 8.89, -4.83, -20.23, -26.13, -17.7], "expansion_along_the_normal_ang": [0.03, 0.1, 0.24, 0.33, 0.37, 0.49, 0.12, -0.01, -0.05, -0.01, 0.12, 0.49, 0.33, 0.24, 0.1, 0.03], "move_to_the_side_ang": [0.04, 0.07, 0.21, 0.46, 0.47, 0.31, 0.07, 0.02, 0.0, -0.02, -0.07, -0.31, -0.46, -0.21, -0.07, -0.04], "shortest_distance_across_the_plane_ang": ["Si–Mo 2.59", "Mo–Si 2.60", "Mo–Si 2.67", "Mo–Si 2.76", "Si–Mo 2.75", "Mo–Si 2.66", "Mo–Si 2.59", "Si–Mo 2.57", "Si–Si 2.62", "Mo–Si 2.57", "Si–Mo 2.59", "Si–Mo 2.66", "Si–Mo 2.76", "Si–Mo 2.67", "Si–Mo 2.60", "Mo–Si 2.59"]}, "at_the_highest_point_r2SCAN": {"on_the_coarser_mesh_mJ_per_m2": 1996, "nearest_inequivalent_atoms": [{"element": "Si", "height_ang": -1.63, "neighbours_ang": "1 Mo at 2.578, 1 Si at 2.578, 1 Si at 2.586, 2 Mo at 2.605, 1 Mo at 2.624, 1 Si at 2.645, 1 Si at 2.678, 1 Si at 3.001, 1 Si at 3.135, 1 Si at 3.145", "bader_charge_e": -0.05}, {"element": "Mo", "height_ang": -1.55, "neighbours_ang": "2 Si at 2.595, 2 Si at 2.605, 1 Si at 2.612, 1 Si at 2.624, 1 Si at 2.633, 1 Si at 2.653, 1 Si at 2.746", "bader_charge_e": 0.18}, {"element": "Si", "height_ang": -1.26, "neighbours_ang": "1 Si at 2.586, 1 Mo at 2.594, 1 Mo at 2.633, 1 Si at 2.645, 1 Mo at 2.653, 1 Si at 2.678, 1 Mo at 2.746, 1 Si at 2.877, 1 Mo at 2.899, 1 Si at 3.001, 1 Si at 3.096", "bader_charge_e": -0.12}, {"element": "Si", "height_ang": 0.97, "neighbours_ang": "1 Si at 2.585, 1 Mo at 2.594, 1 Mo at 2.633, 1 Si at 2.644, 1 Mo at 2.653, 1 Si at 2.679, 1 Mo at 2.746, 1 Si at 2.877, 1 Mo at 2.898, 1 Si at 3.001, 1 Si at 3.096", "bader_charge_e": -0.12}, {"element": "Mo", "height_ang": 1.26, "neighbours_ang": "2 Si at 2.595, 2 Si at 2.605, 1 Si at 2.612, 1 Si at 2.624, 1 Si at 2.633, 1 Si at 2.653, 1 Si at 2.746", "bader_charge_e": 0.18}, {"element": "Si", "height_ang": 1.33, "neighbours_ang": "1 Mo at 2.578, 1 Si at 2.578, 1 Si at 2.585, 2 Mo at 2.605, 1 Mo at 2.624, 1 Si at 2.644, 1 Si at 2.679, 1 Si at 3.001, 1 Si at 3.135, 1 Si at 3.145", "bader_charge_e": -0.05}], "cell_ang": [[4.517, 0.0, 0.0], [2.248, 3.918, 0.0], [-1.338, 0.669, 21.357]], "atoms_ang": ["Mo 3.358 1.974 0.979", "Si 1.088 0.658 0.987", "Si 5.628 3.289 0.992", "Mo 2.224 3.932 3.302", "Si 4.470 2.617 3.338", "Si 2.245 1.330 3.306", "Mo 3.359 1.973 5.620", "Si 1.092 0.656 5.679", "Si 5.633 3.286 5.654", "Mo 2.219 3.935 7.931", "Si 4.468 2.619 7.855", "Si 2.264 1.319 8.223", "Mo 3.160 0.681 10.738", "Si 3.115 3.297 10.446", "Si 0.911 1.997 10.814", "Mo 2.021 2.643 13.049", "Si -0.254 1.330 13.015", "Si 4.287 3.960 12.989", "Mo 3.155 0.683 15.366", "Si 3.134 3.286 15.362", "Si 0.909 1.998 15.330", "Mo 2.022 2.642 17.689", "Si -0.248 1.327 17.676", "Si 4.292 3.957 17.681", "Mo 3.155 0.683 20.013", "Si 3.134 3.286 20.009", "Si 0.908 1.999 20.017"]}}, "perfect_crystal_r2SCAN": {"space_group": "I4/mmm (139)", "unstrained_cell_to_which_the_indices_refer": {"a_ang": 3.202, "b_ang": 3.202, "c_ang": 7.818, "alpha": 90.0, "beta": 90.0, "gamma": 90.0}, "bulk_modulus_at_fixed_shape_and_sites_GPa": 222, "stress_xx_yy_zz_GPa_tension_positive": [2.2, 1.9, 12.6], "atoms": [{"element": "Mo", "neighbours_ang": "4 Si at 2.603, 2 Si at 2.624, 4 Si at 2.663", "bader_charge_e": 0.19}, {"element": "Si", "neighbours_ang": "1 Si at 2.571, 2 Mo at 2.603, 1 Mo at 2.624, 2 Si at 2.630, 2 Mo at 2.663, 2 Si at 2.689", "bader_charge_e": -0.09}]}, "run_times": ["r²SCAN relaxation of the perfect crystal, in the DFT code (3 atoms): 56 s on 8 vCPUs (AMD EPYC).", "a search of paths of slip on the learned potential PET-MAD (18 atoms): 36 s on 16 vCPUs (Intel Xeon).", "r²SCAN single points of the perfect crystal, in the DFT code (27 atoms): 336 s on 8 vCPUs (AMD EPYC).", "r²SCAN relaxations and single points along a slip, in the DFT code, 26 runs (27 atoms): 192 to 798 s each on 16 vCPUs (AMD EPYC, AMD EPYC 9755, Intel Xeon, Intel Xeon 6975P-C, Intel Xeon Platinum 8259CL).", "PBEsol search for the perfect crystal's volume, in the DFT code (3 atoms): 12 s on 8 vCPUs (AMD EPYC).", "PBEsol single points on r²SCAN's structures, in the DFT code (27 atoms): 252 s on 16 vCPUs (Intel Xeon 6975P-C).", "RPBE search for the perfect crystal's volume, in the DFT code (3 atoms): 15 s on 8 vCPUs (AMD EPYC).", "RPBE single points on r²SCAN's structures, in the DFT code (27 atoms): 261 s on 16 vCPUs (Intel Xeon).", "LDA search for the perfect crystal's volume, in the DFT code (3 atoms): 12 s on 8 vCPUs (AMD EPYC).", "LDA single points on r²SCAN's structures, in the DFT code (27 atoms): 266 s on 16 vCPUs (AMD EPYC 9755)."]}